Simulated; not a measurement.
{"series": "Clusters of 2 Zn atoms", "what_changes": "the substrate", "about": "These values are gathered from the members' own records, and the series may have further members that aren't given here. A pair of members is compared in the methods that have both. The methods disagree on it if two put it in opposite orders, each by more than any stated margin, and it's otherwise too close to tell if one is within that margin. Signs are counted likewise. A percentage is null where the mean size is within the margin. Agreement between methods doesn't show that they're right.", "quantities": [{"quantity": "binding per atom, against lone adatoms, in eV", "methods_and_checks": ["Slab DFT in our DFT code, on the lowest flat and heaped clusters that a search with learned potentials and DFT found. Each semilocal method relaxed those, and any hybrid's or VASP's values are single points. A positive binding is a gain. One that breaks or much stretches a bond of the slab counts as reacted, and is used only where no other was found, or where most clusters react. A cluster is heaped if an atom sits on top of others, or stands over 1.2 Å above one and clearly further from the slab, so an upright one counts. Any other is called flat, and can be tilted, puckered or even three-dimensional. Either may be a saddle. This method missed our own marks against measurements. In r²SCAN+rVV10, dimers' binding on metals had a median error of 47% (0.09 eV; always guessing the measured median gives 34%), too strong in 6 of 14, with the right sign in 10 of 11 changes over 0.1 eV. Lone atoms' binding, nearly all on metals, had a median error of 26% (0.53 eV; always guessing the measured median gives 15%), too strong in 21 of 26, with the right sign in 48 of 62 changes over 0.1 eV. Whether the flat cluster of six is the lower gave the observed wetting in 50 of 59 pairs, and wrongly said 'wets' in 9 and 'does not wet' in 0, while guessing that metals alone are wetted gets 50. No nitride, silica or passivated face was among these. The search can miss a form's lowest cluster, and the slab, its mesh or a sheet's cell can be too small. A search of twice the effort from another seed, on 25 random pairs whose surface mostly stays intact, ended over 0.1 eV lower for 8 of 129 structures and as much higher for 1 (by at most 1.2 eV, or 11% of that one's binding against free atoms). It found 6 forms that the first hadn't, and missed 3. With a denser mesh (and a metal one layer thicker) or a wider sheet, the binding per atom of 12 clusters of four against free atoms moved by at most 0.09 eV (2%). Heaped less flat moved by at most 0.11 eV (10% of its mean size), but for one case whose new search missed the lowest heap, by 2.0 eV."], "members": [{"member": "4H-SiC(0001), with one H on each top Si atom", "note": "Its own record lists doubts.", "PBEsol": 0.09, "rev-vdW-DF2": 0.02, "HSE06+D3(BJ)": 0.05}, {"member": "Ag(111)", "PBEsol": 0.02}, {"member": "Al(111)", "r²SCAN+rVV10": 0.17, "RPBE": 0.09, "PBEsol": 0.16}, {"member": "Co(0001)", "RPBE": 0.01, "r²SCAN+rVV10": -0.01}, {"member": "Cu(100)", "r²SCAN+rVV10": 0.08, "PBEsol": 0.08}, {"member": "Cu(111)", "r²SCAN+rVV10": -0.01, "PBEsol": 0.0}, {"member": "Ir(111)", "r²SCAN+rVV10": 0.02, "RPBE": -0.01, "PBEsol": 0.01}, {"member": "Mo(110)", "r²SCAN+rVV10": 0.11, "PBEsol": 0.1}, {"member": "Mo(110), with half a layer of O in threefold hollows (2×1)", "r²SCAN+rVV10": 0.2, "RPBE": 0.11, "PBEsol": 0.18}, {"member": "Rh(111)", "note": "Its own record lists doubts.", "PBEsol": 0.03, "r²SCAN+rVV10": 0.05, "RPBE": 0.01}, {"member": "Ru(0001)", "note": "Its own record lists doubts.", "r²SCAN+rVV10": 0.01, "RPBE": -0.02, "PBEsol": 0.01}, {"member": "Ru(0001), with a full layer of H in fcc hollows", "note": "Its own record lists doubts.", "r²SCAN+rVV10": 0.35}, {"member": "Ru(0001), with a quarter layer of O in hcp hollows (2×2)", "note": "Its own record lists doubts.", "r²SCAN+rVV10": 0.17, "RPBE": 0.08, "PBEsol": 0.15}, {"member": "Si(100)-(2×1), with one H on each dimer atom", "note": "Its own record lists doubts.", "r²SCAN+rVV10": 0.11, "PBEsol": 0.12}, {"member": "Si(111), with one CH₃ on each top Si atom", "note": "A cluster on top may be only metastable, and bindings can't be compared between metals here.", "r²SCAN+rVV10": 0.06, "rev-vdW-DF2": 0.02}, {"member": "Si(111), with one H on each top Si atom", "note": "Its own record lists doubts.", "r²SCAN+rVV10": 0.08, "PBEsol": 0.11, "rev-vdW-DF2": 0.03, "HSE06+D3(BJ)": 0.06}, {"member": "Ta(110)", "RPBE": -0.01, "PBEsol": 0.05}, {"member": "Ti(0001)", "note": "Its own record lists doubts.", "r²SCAN+rVV10": 0.09, "RPBE": 0.02}, {"member": "TiN(111), with a full layer of F in the places of the next N", "r²SCAN+rVV10": 0.05, "RPBE": -0.01}, {"member": "TiN(111), with a full layer of NH in the places of the next N", "note": "Its own record lists doubts.", "r²SCAN+rVV10": 0.06, "PBEsol": 0.08}, {"member": "TiN(111), with a full layer of O in the places of the next N", "r²SCAN+rVV10": 0.57, "RPBE": 0.02, "PBEsol": 0.57}, {"member": "W(110)", "r²SCAN+rVV10": 0.09, "PBEsol": 0.09}, {"member": "W(110), with half a layer of O in threefold hollows (2×1)", "r²SCAN+rVV10": 0.19, "RPBE": 0.11, "PBEsol": 0.16}, {"member": "a free monolayer of MoS₂, with one top S in 16 missing", "note": "The lone adatom sits in the cell's one vacancy, so a binding against lone adatoms or smaller clusters sets one cluster on one vacancy against parts that each have their own. It's far weaker than the binding of an atom that arrives over the perfect sheet, and a negative value doesn't mean that the atoms repel. Its flat form's atoms differ in height by 1.6 Å, so that form isn't a level layer. Its own record lists doubts.", "r²SCAN+rVV10": -0.01, "PBEsol": 0.0, "HSE06+D3(BJ)": -0.22}, {"member": "bare AlN(10-10)", "r²SCAN+rVV10": -0.02, "PBEsol": 0.0, "rev-vdW-DF2": -0.02, "HSE06+D3(BJ)": -0.03}, {"member": "bare C54-TiSi₂(001)", "note": "In RPBE its lone adatom is another, from a wider search. The surface reacts, and a lower structure may well have been missed.", "r²SCAN+rVV10": -0.24, "RPBE": -0.59, "PBEsol": -0.21}, {"member": "bare GaAs(110)", "r²SCAN+rVV10": -0.05, "rev-vdW-DF2": -0.05, "HSE06+D3(BJ)": -0.06}, {"member": "bare GaN(10-10)", "r²SCAN+rVV10": -0.02, "PBEsol": 0.01, "rev-vdW-DF2": -0.03, "HSE06+D3(BJ)": -0.05}, {"member": "bare Ge(100), with buckled dimers (p(2×2))", "note": "Its own record lists doubts.", "r²SCAN+rVV10": 0.12, "PBEsol": 0.18, "rev-vdW-DF2": 0.03}, {"member": "bare InP(110)", "note": "Its own record lists doubts."}, {"member": "bare MgO(100)", "r²SCAN+rVV10": 0.05, "rev-vdW-DF2": 0.02}, {"member": "bare NiAl(110)", "r²SCAN+rVV10": 0.02, "RPBE": 0.03}, {"member": "bare NiSi(010), in the setting Pnma, whose b is the shortest axis", "note": "The surface reacts, and a lower structure may well have been missed.", "r²SCAN+rVV10": -0.03}, {"member": "bare RuAl(110)", "note": "Its own record lists doubts.", "PBEsol": 0.11, "RPBE": 0.09}, {"member": "bare RuO₂(110)", "note": "Its own record lists doubts.", "PBEsol": 0.59, "r²SCAN+rVV10": 0.62, "RPBE": 0.51}, {"member": "bare Si(100), with buckled dimers (p(2×2))", "note": "Its own record lists doubts.", "r²SCAN+rVV10": 0.2, "PBEsol": 0.08, "rev-vdW-DF2": 0.01, "HSE06+D3(BJ)": 0.16}, {"member": "bare TaC(100)", "r²SCAN+rVV10": 0.33, "RPBE": 0.18, "PBEsol": 0.3}, {"member": "bare TiC(100)", "r²SCAN+rVV10": 0.53, "PBEsol": 0.5}, {"member": "bare TiN(100)", "note": "Its own record lists doubts.", "r²SCAN+rVV10": 0.21, "PBEsol": 0.19}, {"member": "bare TiN(111), ending in Ti", "note": "Its own record lists doubts.", "r²SCAN+rVV10": 0.08}, {"member": "bare ZrN(100)", "note": "Its own record lists doubts.", "r²SCAN+rVV10": 0.14, "RPBE": 0.09}, {"member": "bare cubic TaN(100), distorted", "note": "Its own record lists doubts.", "PBEsol": 0.23, "r²SCAN+rVV10": 0.16, "RPBE": 0.11}, {"member": "bare monoclinic HfO₂(-111)", "note": "Its own record lists doubts.", "PBEsol": 0.1, "rev-vdW-DF2": 0.02, "HSE06+D3(BJ)": 0.03}, {"member": "bare rutile TiO₂(110)", "note": "Its own record lists doubts.", "r²SCAN+rVV10": 0.51, "PBEsol": 0.53, "rev-vdW-DF2": 0.19, "HSE06+D3(BJ)": 0.22}, {"member": "bare tetragonal W₂N(001), of the β-Mo₂N type", "note": "Its own record lists doubts.", "PBEsol": -0.29, "r²SCAN+rVV10": -0.24, "RPBE": -0.22}, {"member": "bare wurtzite ZnO(10-10)", "PBEsol": -0.05, "HSE06+D3(BJ)": -0.06}, {"member": "bare α-Al₂O₃(0001)", "note": "Its own record lists doubts.", "r²SCAN+rVV10": 0.27, "PBEsol": 0.22, "HSE06+D3(BJ)": 0.21}, {"member": "bare β-Mo₂N(001)", "note": "Its own record lists doubts.", "PBEsol": -0.26, "r²SCAN+rVV10": -0.19, "RPBE": -0.19}, {"member": "bare β-Si₃N₄(0001)", "note": "Its flat form's atoms differ in height by 1.2 Å, so that form isn't a level layer. In PBEsol and rev-vdW-DF2 a structure is from another search. Its own record lists doubts.", "r²SCAN+rVV10": -0.05, "rev-vdW-DF2": -0.2, "HSE06+D3(BJ)": 0.02}, {"member": "bare θ-TaN(0001), ending in Ta", "note": "Its own record lists doubts.", "PBEsol": -0.02, "r²SCAN+rVV10": -0.05, "RPBE": -0.05}, {"member": "graphene", "r²SCAN+rVV10": 0.05, "PBEsol": 0.06, "rev-vdW-DF2": 0.01}, {"member": "hydroxylated monoclinic HfO₂(-111), with 2.3 terminal OH and 2.3 bridging OH per nm²", "r²SCAN+rVV10": 0.05, "PBEsol": 0.06, "rev-vdW-DF2": 0.0, "HSE06+D3(BJ)": 0.02}, {"member": "hydroxylated α-Al₂O₃(0001), with 15.3 bridging OH per nm²", "note": "Its own record lists doubts.", "r²SCAN+rVV10": 0.01, "HSE06+D3(BJ)": 0.02}, {"member": "monolayer 1T-HfS₂", "note": "Its own record lists doubts.", "r²SCAN+rVV10": 0.22, "PBEsol": 0.26}, {"member": "monolayer 1T-PtSe₂", "r²SCAN+rVV10": 0.14, "PBEsol": 0.11, "rev-vdW-DF2": 0.08}, {"member": "monolayer 1T-SnS₂", "note": "Its flat form's atoms differ in height by 1.0 Å, so that form isn't a level layer. Its own record lists doubts.", "r²SCAN+rVV10": 0.33, "PBEsol": 0.1, "rev-vdW-DF2": 0.22, "HSE06+D3(BJ)": 0.54}, {"member": "monolayer MoSe₂", "r²SCAN+rVV10": 0.12, "rev-vdW-DF2": 0.05, "HSE06+D3(BJ)": -0.06}, {"member": "monolayer MoS₂", "r²SCAN+rVV10": 0.12, "PBEsol": 0.14, "rev-vdW-DF2": 0.05, "HSE06+D3(BJ)": -0.05}, {"member": "monolayer MoTe₂", "r²SCAN+rVV10": 0.12, "rev-vdW-DF2": 0.06, "HSE06+D3(BJ)": -0.06}, {"member": "monolayer WSe₂", "note": "Its own record lists doubts.", "r²SCAN+rVV10": 0.1, "PBEsol": 0.12, "HSE06+D3(BJ)": -0.06}, {"member": "monolayer WS₂", "note": "Its own record lists doubts.", "r²SCAN+rVV10": 0.1, "HSE06+D3(BJ)": -0.05}, {"member": "monolayer h-BN", "r²SCAN+rVV10": 0.05, "PBEsol": 0.06, "rev-vdW-DF2": 0.01}, {"member": "α-cristobalite SiO₂(101) with 2.4 OSiMe₃ and 2.4 OH per nm²", "note": "In r²SCAN+rVV10 the lone adatom has sunk into the surface, while 1 of the 2 atoms of the cluster that the energies use lies over 1.5 Å higher. So its bindings against lone adatoms include the cost of bringing those up, and don't say how atoms bind when they meet on top of the surface. Its flat form's atoms differ in height by 1.8 Å, so that form isn't a level layer. Its own record lists doubts.", "r²SCAN+rVV10": 0.01, "PBEsol": 0.08, "rev-vdW-DF2": -0.03}, {"member": "α-cristobalite SiO₂(101) with 4.9 F per nm²", "PBEsol": 0.06, "rev-vdW-DF2": 0.0, "HSE06+D3(BJ)": 0.02}, {"member": "α-cristobalite SiO₂(101) with 4.9 single silanols per nm²", "rev-vdW-DF2": 0.02, "HSE06+D3(BJ)": 0.03}, {"member": "β-Si₃N₄(10-10) with 4.5 NH₂ and 4.5 NH per nm²", "PBEsol": 0.09, "rev-vdW-DF2": 0.03, "HSE06+D3(BJ)": 0.06}, {"member": "θ-TaN(0001), with a full layer of NH in the places of the next N", "note": "Its own record lists doubts.", "PBEsol": 0.08}]}, {"quantity": "energy per atom over the bulk metal, in eV", "methods_and_checks": ["Slab DFT in our DFT code, on the lowest flat and heaped clusters that a search with learned potentials and DFT found. Each semilocal method relaxed those, and any hybrid's or VASP's values are single points. A positive binding is a gain. One that breaks or much stretches a bond of the slab counts as reacted, and is used only where no other was found, or where most clusters react. A cluster is heaped if an atom sits on top of others, or stands over 1.2 Å above one and clearly further from the slab, so an upright one counts. Any other is called flat, and can be tilted, puckered or even three-dimensional. Either may be a saddle. This method missed our own marks against measurements. In r²SCAN+rVV10, dimers' binding on metals had a median error of 47% (0.09 eV; always guessing the measured median gives 34%), too strong in 6 of 14, with the right sign in 10 of 11 changes over 0.1 eV. Lone atoms' binding, nearly all on metals, had a median error of 26% (0.53 eV; always guessing the measured median gives 15%), too strong in 21 of 26, with the right sign in 48 of 62 changes over 0.1 eV. Whether the flat cluster of six is the lower gave the observed wetting in 50 of 59 pairs, and wrongly said 'wets' in 9 and 'does not wet' in 0, while guessing that metals alone are wetted gets 50. No nitride, silica or passivated face was among these. The search can miss a form's lowest cluster, and the slab, its mesh or a sheet's cell can be too small. A search of twice the effort from another seed, on 25 random pairs whose surface mostly stays intact, ended over 0.1 eV lower for 8 of 129 structures and as much higher for 1 (by at most 1.2 eV, or 11% of that one's binding against free atoms). It found 6 forms that the first hadn't, and missed 3. With a denser mesh (and a metal one layer thicker) or a wider sheet, the binding per atom of 12 clusters of four against free atoms moved by at most 0.09 eV (2%). Heaped less flat moved by at most 0.11 eV (10% of its mean size), but for one case whose new search missed the lowest heap, by 2.0 eV."], "members": [{"member": "4H-SiC(0001), with one H on each top Si atom", "note": "Its own record lists doubts.", "r²SCAN+rVV10": 1.53, "PBEsol": 1.45, "rev-vdW-DF2": 0.99}, {"member": "Ag(111)", "r²SCAN+rVV10": 0.54, "RPBE": 0.35, "PBEsol": 0.46}, {"member": "Al(111)", "r²SCAN+rVV10": 0.56, "RPBE": 0.23, "PBEsol": 0.47}, {"member": "Co(0001)", "RPBE": -0.19}, {"member": "Cu(100)", "r²SCAN+rVV10": -0.12, "RPBE": -0.14, "PBEsol": -0.12}, {"member": "Cu(111)", "r²SCAN+rVV10": 0.17, "RPBE": 0.05, "PBEsol": 0.17}, {"member": "Ir(111)", "r²SCAN+rVV10": -0.41, "RPBE": -0.43, "PBEsol": -0.36}, {"member": "Mo(110)", "r²SCAN+rVV10": -0.33, "RPBE": -0.44, "PBEsol": -0.34}, {"member": "Mo(110), with half a layer of O in threefold hollows (2×1)", "r²SCAN+rVV10": 0.4, "RPBE": 0.28, "PBEsol": 0.36}, {"member": "Rh(111)", "note": "Its own record lists doubts.", "PBEsol": -0.45, "r²SCAN+rVV10": -0.46, "RPBE": -0.51}, {"member": "Ru(0001)", "note": "Its own record lists doubts.", "r²SCAN+rVV10": -0.39, "RPBE": -0.47, "PBEsol": -0.4}, {"member": "Ru(0001), with a full layer of H in fcc hollows", "note": "Its own record lists doubts.", "r²SCAN+rVV10": 0.64, "RPBE": 0.55}, {"member": "Ru(0001), with a quarter layer of O in hcp hollows (2×2)", "note": "Its own record lists doubts.", "r²SCAN+rVV10": 0.03, "RPBE": 0.0, "PBEsol": 0.01}, {"member": "Si(100)-(2×1), with one H on each dimer atom", "note": "Its own record lists doubts.", "r²SCAN+rVV10": 1.3, "PBEsol": 1.09, "rev-vdW-DF2": 0.91}, {"member": "Si(111), with one CH₃ on each top Si atom", "note": "A cluster on top may be only metastable, and bindings can't be compared between metals here.", "r²SCAN+rVV10": 1.52, "PBEsol": 1.47, "rev-vdW-DF2": 0.99}, {"member": "Si(111), with one H on each top Si atom", "note": "Its own record lists doubts.", "r²SCAN+rVV10": 1.51, "PBEsol": 1.4, "rev-vdW-DF2": 0.97}, {"member": "Ta(110)", "r²SCAN+rVV10": -0.32, "RPBE": -0.43, "PBEsol": -0.26}, {"member": "Ti(0001)", "note": "Its own record lists doubts.", "PBEsol": -0.32, "r²SCAN+rVV10": -0.12, "RPBE": -0.47}, {"member": "TiN(111), with a full layer of F in the places of the next N", "r²SCAN+rVV10": 1.52, "RPBE": 0.72, "PBEsol": 1.5}, {"member": "TiN(111), with a full layer of NH in the places of the next N", "note": "Its own record lists doubts.", "r²SCAN+rVV10": 1.41, "PBEsol": 1.37}, {"member": "TiN(111), with a full layer of O in the places of the next N", "r²SCAN+rVV10": 0.95, "RPBE": 0.71, "PBEsol": 0.95}, {"member": "W(110)", "r²SCAN+rVV10": -0.37, "RPBE": -0.43, "PBEsol": -0.33}, {"member": "W(110), with half a layer of O in threefold hollows (2×1)", "r²SCAN+rVV10": 0.37, "RPBE": 0.27, "PBEsol": 0.34}, {"member": "a free monolayer of MoS₂, with one top S in 16 missing", "note": "Its flat form's atoms differ in height by 1.6 Å, so that form isn't a level layer. Its own record lists doubts.", "r²SCAN+rVV10": 0.6, "PBEsol": 0.62, "rev-vdW-DF2": 0.44}, {"member": "bare AlN(10-10)", "r²SCAN+rVV10": 0.63, "PBEsol": 0.61, "rev-vdW-DF2": 0.38}, {"member": "bare C54-TiSi₂(001)", "note": "In RPBE its lone adatom is another, from a wider search. The surface reacts, and a lower structure may well have been missed.", "r²SCAN+rVV10": 0.1, "RPBE": 0.33, "PBEsol": 0.26}, {"member": "bare GaAs(110)", "r²SCAN+rVV10": 0.72, "PBEsol": 0.66, "rev-vdW-DF2": 0.48}, {"member": "bare GaN(10-10)", "r²SCAN+rVV10": 0.51, "PBEsol": 0.55, "rev-vdW-DF2": 0.29}, {"member": "bare Ge(100), with buckled dimers (p(2×2))", "note": "Its own record lists doubts.", "r²SCAN+rVV10": 0.31, "PBEsol": 0.33, "rev-vdW-DF2": 0.22}, {"member": "bare InP(110)", "note": "Its own record lists doubts.", "r²SCAN+rVV10": 0.65, "PBEsol": 0.62}, {"member": "bare MgO(100)", "r²SCAN+rVV10": 1.34, "PBEsol": 1.32, "rev-vdW-DF2": 0.92}, {"member": "bare NiAl(110)", "r²SCAN+rVV10": 0.15}, {"member": "bare NiSi(010), in the setting Pnma, whose b is the shortest axis", "note": "The surface reacts, and a lower structure may well have been missed.", "r²SCAN+rVV10": -0.36, "RPBE": -0.39}, {"member": "bare RuAl(110)", "note": "Its own record lists doubts.", "PBEsol": -0.47, "r²SCAN+rVV10": -0.43, "RPBE": -0.52}, {"member": "bare RuO₂(110)", "note": "Its own record lists doubts.", "PBEsol": -0.2, "r²SCAN+rVV10": -0.21, "RPBE": -0.28}, {"member": "bare Si(100), with buckled dimers (p(2×2))", "note": "Its own record lists doubts.", "r²SCAN+rVV10": -0.02, "PBEsol": 0.11, "rev-vdW-DF2": 0.02}, {"member": "bare TaC(100)", "r²SCAN+rVV10": 0.66, "RPBE": 0.47, "PBEsol": 0.62}, {"member": "bare TiC(100)", "r²SCAN+rVV10": 0.73, "RPBE": 0.62, "PBEsol": 0.7}, {"member": "bare TiN(100)", "note": "Its own record lists doubts.", "r²SCAN+rVV10": 1.06, "RPBE": 0.69, "PBEsol": 1.08}, {"member": "bare TiN(111), ending in Ti", "note": "Its own record lists doubts.", "PBEsol": -0.37, "r²SCAN+rVV10": -0.31, "RPBE": -0.51}, {"member": "bare ZrN(100)", "note": "Its own record lists doubts.", "r²SCAN+rVV10": 0.61, "RPBE": 0.52, "PBEsol": 0.75}, {"member": "bare cubic TaN(100), distorted", "note": "Its own record lists doubts.", "PBEsol": 0.66, "r²SCAN+rVV10": 0.72, "RPBE": 0.48}, {"member": "bare monoclinic HfO₂(-111)", "note": "Its own record lists doubts.", "r²SCAN+rVV10": 1.08, "PBEsol": 1.11, "rev-vdW-DF2": 0.82}, {"member": "bare rutile TiO₂(110)", "note": "Its own record lists doubts.", "r²SCAN+rVV10": 0.78, "PBEsol": 0.8, "rev-vdW-DF2": 0.63}, {"member": "bare tetragonal W₂N(001), of the β-Mo₂N type", "note": "Its own record lists doubts.", "PBEsol": -0.14, "r²SCAN+rVV10": -0.19, "RPBE": -0.12}, {"member": "bare wurtzite ZnO(10-10)", "r²SCAN+rVV10": 0.66, "PBEsol": 0.73}, {"member": "bare α-Al₂O₃(0001)", "note": "Its own record lists doubts.", "r²SCAN+rVV10": 1.04, "PBEsol": 1.07, "rev-vdW-DF2": 0.75}, {"member": "bare β-Mo₂N(001)", "note": "Its own record lists doubts.", "PBEsol": 0.06, "r²SCAN+rVV10": 0.08, "RPBE": 0.1}, {"member": "bare β-Si₃N₄(0001)", "note": "Its flat form's atoms differ in height by 1.2 Å, so that form isn't a level layer. In PBEsol and rev-vdW-DF2 a structure is from another search. Its own record lists doubts.", "r²SCAN+rVV10": -0.15, "PBEsol": -0.02, "rev-vdW-DF2": -0.09}, {"member": "bare θ-TaN(0001), ending in Ta", "note": "Its own record lists doubts.", "PBEsol": -0.46, "r²SCAN+rVV10": -0.53, "RPBE": -0.61}, {"member": "graphene", "r²SCAN+rVV10": 1.49, "PBEsol": 1.47, "rev-vdW-DF2": 0.96}, {"member": "hydroxylated monoclinic HfO₂(-111), with 2.3 terminal OH and 2.3 bridging OH per nm²", "r²SCAN+rVV10": 1.16, "PBEsol": 1.2, "rev-vdW-DF2": 0.81}, {"member": "hydroxylated α-Al₂O₃(0001), with 15.3 bridging OH per nm²", "note": "Its own record lists doubts.", "r²SCAN+rVV10": 1.4, "PBEsol": 1.4}, {"member": "monolayer 1T-HfS₂", "note": "Its own record lists doubts.", "r²SCAN+rVV10": 1.29, "PBEsol": 1.08, "rev-vdW-DF2": 0.88}, {"member": "monolayer 1T-PtSe₂", "r²SCAN+rVV10": 1.21, "PBEsol": 1.11, "rev-vdW-DF2": 0.84}, {"member": "monolayer 1T-SnS₂", "note": "Its flat form's atoms differ in height by 1.0 Å, so that form isn't a level layer. Its own record lists doubts.", "r²SCAN+rVV10": 0.91, "PBEsol": 0.78, "rev-vdW-DF2": 0.49}, {"member": "monolayer MoSe₂", "r²SCAN+rVV10": 1.37, "PBEsol": 1.28, "rev-vdW-DF2": 0.9}, {"member": "monolayer MoS₂", "r²SCAN+rVV10": 1.37, "PBEsol": 1.28, "rev-vdW-DF2": 0.89}, {"member": "monolayer MoTe₂", "r²SCAN+rVV10": 1.36, "PBEsol": 1.24, "rev-vdW-DF2": 0.89}, {"member": "monolayer WSe₂", "note": "Its own record lists doubts.", "r²SCAN+rVV10": 1.4, "PBEsol": 1.32, "rev-vdW-DF2": 0.91}, {"member": "monolayer WS₂", "note": "Its own record lists doubts.", "r²SCAN+rVV10": 1.42, "PBEsol": 1.34, "rev-vdW-DF2": 0.92}, {"member": "monolayer h-BN", "r²SCAN+rVV10": 1.5, "PBEsol": 1.47, "rev-vdW-DF2": 0.97}, {"member": "α-cristobalite SiO₂(101) with 2.4 OSiMe₃ and 2.4 OH per nm²", "note": "Its flat form's atoms differ in height by 1.8 Å, so that form isn't a level layer. Its own record lists doubts.", "r²SCAN+rVV10": 1.45, "PBEsol": 1.43, "rev-vdW-DF2": 0.97}, {"member": "α-cristobalite SiO₂(101) with 4.9 F per nm²", "r²SCAN+rVV10": 1.51, "PBEsol": 1.49, "rev-vdW-DF2": 0.99}, {"member": "α-cristobalite SiO₂(101) with 4.9 single silanols per nm²", "r²SCAN+rVV10": 1.46, "PBEsol": 1.45, "rev-vdW-DF2": 0.96}, {"member": "β-Si₃N₄(10-10) with 4.5 NH₂ and 4.5 NH per nm²", "r²SCAN+rVV10": 1.38, "PBEsol": 1.38, "rev-vdW-DF2": 0.88}, {"member": "θ-TaN(0001), with a full layer of NH in the places of the next N", "note": "Its own record lists doubts.", "PBEsol": 1.38, "r²SCAN+rVV10": 1.41}]}, {"quantity": "heaped less flat, for the whole cluster (positive if flat is lower), in eV", "methods_and_checks": ["Slab DFT in our DFT code, on the lowest flat and heaped clusters that a search with learned potentials and DFT found. Each semilocal method relaxed those, and any hybrid's or VASP's values are single points. A positive binding is a gain. One that breaks or much stretches a bond of the slab counts as reacted, and is used only where no other was found, or where most clusters react. A cluster is heaped if an atom sits on top of others, or stands over 1.2 Å above one and clearly further from the slab, so an upright one counts. Any other is called flat, and can be tilted, puckered or even three-dimensional. Either may be a saddle. This method missed our own marks against measurements. In r²SCAN+rVV10, dimers' binding on metals had a median error of 47% (0.09 eV; always guessing the measured median gives 34%), too strong in 6 of 14, with the right sign in 10 of 11 changes over 0.1 eV. Lone atoms' binding, nearly all on metals, had a median error of 26% (0.53 eV; always guessing the measured median gives 15%), too strong in 21 of 26, with the right sign in 48 of 62 changes over 0.1 eV. Whether the flat cluster of six is the lower gave the observed wetting in 50 of 59 pairs, and wrongly said 'wets' in 9 and 'does not wet' in 0, while guessing that metals alone are wetted gets 50. No nitride, silica or passivated face was among these. The search can miss a form's lowest cluster, and the slab, its mesh or a sheet's cell can be too small. A search of twice the effort from another seed, on 25 random pairs whose surface mostly stays intact, ended over 0.1 eV lower for 8 of 129 structures and as much higher for 1 (by at most 1.2 eV, or 11% of that one's binding against free atoms). It found 6 forms that the first hadn't, and missed 3. With a denser mesh (and a metal one layer thicker) or a wider sheet, the binding per atom of 12 clusters of four against free atoms moved by at most 0.09 eV (2%). Heaped less flat moved by at most 0.11 eV (10% of its mean size), but for one case whose new search missed the lowest heap, by 2.0 eV."], "members": [{"member": "Ag(111)", "r²SCAN+rVV10": 0.71, "RPBE": 0.22, "PBEsol": 0.68}, {"member": "Al(111)", "r²SCAN+rVV10": 0.74, "RPBE": 0.36, "PBEsol": 0.75}, {"member": "Co(0001)", "RPBE": 0.64, "r²SCAN+rVV10": 1.1}, {"member": "Cu(100)", "r²SCAN+rVV10": 1.34, "RPBE": 0.69, "PBEsol": 1.28}, {"member": "Cu(111)", "r²SCAN+rVV10": 0.91, "RPBE": 0.38, "PBEsol": 0.86}, {"member": "Ir(111)", "r²SCAN+rVV10": 1.33, "RPBE": 0.74, "PBEsol": 1.24}, {"member": "Mo(110)", "r²SCAN+rVV10": 1.49, "RPBE": 0.93, "PBEsol": 1.44}, {"member": "Rh(111)", "note": "Its own record lists doubts.", "PBEsol": 1.43, "r²SCAN+rVV10": 1.52, "RPBE": 0.93}, {"member": "Ru(0001)", "note": "Its own record lists doubts.", "r²SCAN+rVV10": 1.42, "RPBE": 0.86, "PBEsol": 1.36}, {"member": "Ru(0001), with a full layer of H in fcc hollows", "note": "Its own record lists doubts.", "r²SCAN+rVV10": 0.52, "RPBE": 0.02}, {"member": "Ru(0001), with a quarter layer of O in hcp hollows (2×2)", "note": "Its own record lists doubts.", "r²SCAN+rVV10": 1.09, "RPBE": 0.41, "PBEsol": 1.02}, {"member": "Si(100)-(2×1), with one H on each dimer atom", "note": "Its own record lists doubts.", "PBEsol": 0.25, "HSE06+D3(BJ)": 0.09}, {"member": "Si(111), with one CH₃ on each top Si atom", "note": "A cluster on top may be only metastable, and bindings can't be compared between metals here.", "r²SCAN+rVV10": 0.11, "HSE06+D3(BJ)": 0.16}, {"member": "Ta(110)", "r²SCAN+rVV10": 1.38, "RPBE": 0.83, "PBEsol": 1.29}, {"member": "Ti(0001)", "note": "Its own record lists doubts.", "PBEsol": 1.38, "r²SCAN+rVV10": 1.28, "RPBE": 0.96}, {"member": "TiN(111), with a full layer of O in the places of the next N", "r²SCAN+rVV10": 0.29, "RPBE": -0.11, "PBEsol": 0.23}, {"member": "W(110)", "r²SCAN+rVV10": 1.45, "RPBE": 0.87, "PBEsol": 1.37}, {"member": "bare AlN(10-10)", "r²SCAN+rVV10": 0.52, "PBEsol": 0.51, "HSE06+D3(BJ)": 0.47}, {"member": "bare GaAs(110)", "r²SCAN+rVV10": 0.4, "PBEsol": 0.39, "rev-vdW-DF2": 0.21, "HSE06+D3(BJ)": 0.36}, {"member": "bare GaN(10-10)", "r²SCAN+rVV10": 0.61, "PBEsol": 0.54, "rev-vdW-DF2": 0.39, "HSE06+D3(BJ)": 0.49}, {"member": "bare InP(110)", "note": "Its own record lists doubts.", "r²SCAN+rVV10": 0.55, "PBEsol": 0.54, "HSE06+D3(BJ)": 0.46}, {"member": "bare NiAl(110)", "r²SCAN+rVV10": 0.86, "RPBE": 0.37}, {"member": "bare RuAl(110)", "note": "Its own record lists doubts.", "PBEsol": 1.61, "r²SCAN+rVV10": 1.66, "RPBE": 1.07}, {"member": "bare RuO₂(110)", "note": "Its own record lists doubts.", "PBEsol": 1.99, "r²SCAN+rVV10": 1.8, "RPBE": 1.31}, {"member": "bare TaC(100)", "r²SCAN+rVV10": 1.09, "RPBE": 0.27, "PBEsol": 1.0}, {"member": "bare TiC(100)", "r²SCAN+rVV10": 0.71, "RPBE": 0.18, "PBEsol": 0.77}, {"member": "bare TiN(111), ending in Ti", "note": "Its own record lists doubts.", "PBEsol": 1.41, "r²SCAN+rVV10": 1.41, "RPBE": 0.97}, {"member": "bare ZrN(100)", "note": "Its own record lists doubts.", "r²SCAN+rVV10": 1.37, "RPBE": 0.28, "PBEsol": 0.99}, {"member": "bare monoclinic HfO₂(-111)", "note": "Its own record lists doubts.", "r²SCAN+rVV10": 0.26, "PBEsol": 0.23, "HSE06+D3(BJ)": 0.12}, {"member": "bare rutile TiO₂(110)", "note": "Its own record lists doubts.", "r²SCAN+rVV10": 0.64, "PBEsol": 0.62, "rev-vdW-DF2": 0.43, "HSE06+D3(BJ)": 0.47}, {"member": "bare tetragonal W₂N(001), of the β-Mo₂N type", "note": "Its own record lists doubts.", "PBEsol": 0.96, "r²SCAN+rVV10": 1.13, "RPBE": 0.44}, {"member": "bare wurtzite ZnO(10-10)", "r²SCAN+rVV10": 0.51, "PBEsol": 0.4, "HSE06+D3(BJ)": 0.38}, {"member": "bare β-Mo₂N(001)", "note": "Its own record lists doubts.", "PBEsol": 0.82, "r²SCAN+rVV10": 0.93, "RPBE": 0.27}, {"member": "bare θ-TaN(0001), ending in Ta", "note": "Its own record lists doubts.", "PBEsol": 1.38, "r²SCAN+rVV10": 1.47, "RPBE": 0.94}, {"member": "hydroxylated monoclinic HfO₂(-111), with 2.3 terminal OH and 2.3 bridging OH per nm²", "r²SCAN+rVV10": 0.49, "PBEsol": 0.3, "HSE06+D3(BJ)": 0.29}, {"member": "monolayer 1T-HfS₂", "note": "Its own record lists doubts.", "r²SCAN+rVV10": -0.05, "PBEsol": 0.01, "HSE06+D3(BJ)": 0.05}, {"member": "monolayer 1T-PtSe₂", "r²SCAN+rVV10": 0.32, "PBEsol": 0.31, "rev-vdW-DF2": 0.21, "HSE06+D3(BJ)": 0.32}, {"member": "monolayer 1T-SnS₂", "note": "Its flat form's atoms differ in height by 1.0 Å, so that form isn't a level layer. Its own record lists doubts.", "r²SCAN+rVV10": -0.38, "PBEsol": -0.22, "HSE06+D3(BJ)": -0.62}, {"member": "monolayer MoTe₂", "r²SCAN+rVV10": 0.25, "PBEsol": 0.24, "HSE06+D3(BJ)": 0.29}, {"member": "monolayer WSe₂", "note": "Its own record lists doubts.", "r²SCAN+rVV10": 0.26, "PBEsol": 0.22, "rev-vdW-DF2": 0.17, "HSE06+D3(BJ)": 0.18}, {"member": "α-cristobalite SiO₂(101) with 2.4 OSiMe₃ and 2.4 OH per nm²", "note": "Its flat form's atoms differ in height by 1.8 Å, so that form isn't a level layer. Its own record lists doubts.", "r²SCAN+rVV10": 0.0, "HSE06+D3(BJ)": -0.02}, {"member": "α-cristobalite SiO₂(101) with 4.9 single silanols per nm²", "r²SCAN+rVV10": 0.18, "PBEsol": 0.1, "HSE06+D3(BJ)": 0.22}, {"member": "β-Si₃N₄(10-10) with 4.5 NH₂ and 4.5 NH per nm²", "r²SCAN+rVV10": 0.16, "PBEsol": 0.09, "rev-vdW-DF2": 0.14, "HSE06+D3(BJ)": 0.27}]}]}